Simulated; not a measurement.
{"material": "Pm-3m VRh₃(100) on Pnnm FeSe₂(101)", "family": "metals on semiconductors and insulators", "design": {"substrate": "FeSe2", "film": "VRh3", "fit": 1}, "method": "One abrupt interface between two stoichiometric slabs in vacuum, at 0 K, with the film strained to the substrate. Indices are on the axes of each space group's standard setting. Each crystal was relaxed beforehand in r²SCAN+rVV10 in VASP. The learned potential PET-MAD ranked its faces and endings, and with D3 chose the arrangement, and but for magnetic metals and some other magnets set the film's thinning and inner displacements and each slab's far face, which DFT holds as they are. r²SCAN+rVV10 in our DFT code (PAW, 480 eV, dipole correction) relaxed up to 6 Å on each side of the interface, and the same atoms of each slab alone, for up to three pairs of endings. The values are those of the pair with the highest work of separation less the cost of its two cuts, which is the potential's less what the bare slabs gain in DFT. Band edges are those of the unstrained bulk crystals in HSE06, plus any spin–orbit shift, lined up by the atoms' potentials in each slab's middle, and followed to the interface along any field there. The spin–orbit shifts of FeSe₂ are from r²SCAN in VASP.", "check_against_measurements": {"summary": "The barriers were compared with published measurements on 249 pairs, whatever face was measured and with a pair's two barriers related by its measured gap, and were 0.45 eV off for electrons and 0.53 for holes (root mean square), with the largest misses on wide gaps. Their differences between two substrates under one metal beat predicting none, though for electrons only narrowly without the gaps of over 5 eV, but those between two metals on one substrate didn't: they were 0.44 eV off against 0.38, though 70% of those measured at 0.2 eV or more had the right sign. The works were compared with those of 62 pairs, mostly from liquid drops on ceramics or glass and then raised by 28% (the median by which the solid metals' calculated surface energies exceed their liquids' measured surface tensions), and were 0.76 J/m² too high on average, most of all on nitrides, SiC and diamond, and their differences were worse than predicting none (1.04 against 0.54 J/m²). The dipole is unchecked. Where two metals' barriers were calculated to differ by 0.65 eV or more, the measured difference was typically a third of that, so a ranking of metals is the calculation's, and may not hold in real contacts. The 25 electron barriers that were calculated at 0.6 eV or less, with 1.5 eV or more for holes, were 0.5 eV too low on average. About a fifth of the library was added after this comparison: most of its magnets, ordered alloys and semimetals, every crystal of over 24 atoms, and those with Pr, Nd or a noble gas. Eleven electron barriers with those metals, seven of them Cr's, were then 0.77 eV off, or 0.43 without Cr on BN, which was 2.2 eV too low. Three more were stopped unfinished.", "properties": {"electron barrier": {"bar": "missed, with an error in a change of substrate of 0.63 eV, against a bar of 0.40 and 1.31 for predicting no change", "least_change_taken_as_resolved": "0.65 eV"}, "hole barrier": {"bar": "missed, with an error in a change of substrate of 0.80 eV, against a bar of 0.40 and 1.71 for predicting no change", "least_change_taken_as_resolved": "0.8 eV"}}, "failed": {"a barrier's change between two metals on one substrate": "an error of 0.44 eV, against a bar of 0.40 and 0.38 for predicting no change", "work of separation": "an error in a change of 1.04 J/m², against a bar of 0.45 and 0.54 for predicting no change"}}, "known_limit": "Against measurements of liquid metals on crystals with a gap, this method's works of separation did worse than predicting no change. They are those of ideal, clean faces, and can be many times the measured ones, above all on diamond, SiC and nitrides.", "warnings": ["Nothing tests how far the two crystals would react in time, or whether this interface could be grown. Other faces, endings or oxygen contents can give very different values."], "caution": "Some of these results are doubtful; see the notes after them.", "substrate": {"formula": "FeSe2", "space_group": "Pnnm", "lattice_lengths_A": [4.77, 5.745, 3.572], "face": "(101)", "cells_in_the_ending": 1, "outer_planes_before_relaxing": "Se₂, Fe₂ at 0.6 Å, Se₂ at 1.2 Å, Se₂ at 2.9 Å", "on_the_relaxed_bare_face": "each element's outermost atom lies at a depth of 0.0 Å for Se and 0.7 Å for Fe", "hse06_gap_eV": 1.55, "r2scan_rvv10_gap_without_spin_orbit_coupling_eV": 0.79, "spin_orbit_coupling_included": true, "bare_ionisation_energy_eV": 5.47, "bare_electron_affinity_eV": 3.92}, "film": {"formula": "VRh3", "space_group": "Pm-3m", "lattice_lengths_A": [3.769, 3.769, 3.769], "face": "(100)", "cells_in_the_ending": 1, "outer_planes_before_relaxing": "VRh, Rh₂ at 1.9 Å", "on_the_relaxed_bare_face": "each element's outermost atom lies at a depth of 0.0 Å for Rh and 0.2 Å for V", "note": "The lattice lengths are the unstrained crystal's, and the bare levels the strained film's.", "bare_work_function_eV": 5.07}, "fit": "5 cells of VRh₃(100) on 2 of FeSe₂(101), with [02-1] along [1-1-1], in 68.5 Å² and 176 atoms; the film is strained by +0.0% and −3.6% in the plane and +1.7% along its normal", "values": {"electron_barrier_eV": 0.74, "hole_barrier_eV": 0.81, "work_of_separation_J_per_m2": 2.73, "shortest_distance_across_A": 2.43, "interface_dipole_eV": 0.41}, "standard_errors": {}, "definitions": {"electron_barrier_eV": "The substrate's conduction edge less the Fermi level.", "hole_barrier_eV": "The Fermi level less the substrate's valence edge.", "work_of_separation_J_per_m2": "The energy to part the interface into two relaxed slabs, with the film still strained.", "shortest_distance_across_A": "The shortest distance between an atom of the substrate and one of the film.", "interface_dipole_eV": "How far joining raises the film's levels against the substrate's, from where a common vacuum level puts them."}, "search": ["the learned potential PET-MAD, with D3's dispersion, relaxed 32 placings of 2 pairs of endings, and has a work of separation of 2.91 J/m² for this one", "FeSe₂ ends, before relaxing and in one cell of its face, in Se₂, Fe₂ at 0.6 Å, Se₂ at 1.2 Å, Se₂ at 2.9 Å", "VRh₃ ends, before relaxing and in one cell of its face, in VRh, Rh₂ at 1.9 Å"], "other_endings": ["in the same DFT with VRh₃ ending in Rh₂, VRh at 1.9 Å, which ranks 0.44 J/m² behind: electron barrier 0.81 eV, hole barrier 0.74 eV, dipole −0.05 eV and work of separation 2.29 J/m², with a bare work function of 4.69 eV for VRh₃ and Rh–Se nearest across (its joined cell's furthest atom, of Se, moved 0.20 Å)"], "bonding": "shortest distance across 2.43 Å (Rh–Se, the film's atom first); contacts within 1.17 times their covalent radii and 0.7 Å of both atoms' shortest: Rh–Se 11.7 per nm² at 2.43–3.02 Å, V–Se 11.7 per nm² at 2.49–3.03 Å, V–Fe 5.8 per nm² at 2.50–3.11 Å, Rh–Fe 8.8 per nm² at 2.61–3.03 Å", "structure": {"cell_A": [[5.745, 5.959, 0.0], [-5.745, 5.959, 0.0], [0.0, 0.0, 50.4]], "symbols": "Se Se Fe Fe Se Se Se Se Fe Fe Se Se Se Se Fe Fe Se Se Se Se Fe Fe Se Se Se Se Fe Fe Se Se Se Se Fe Fe Se Se Se Se Fe Fe Se Se Se Se Fe Fe Se Se Se Se Fe Fe Se Se Se Se Fe Fe Se Se Se Se Fe Fe Se Se Se Se Fe Fe Se Se Se Se Fe Fe Se Se Se Se Fe Fe Se Se Se Se Fe Fe Se Se Se Se Fe Fe Se Se Rh Rh V Rh Rh Rh V Rh Rh Rh V Rh Rh Rh V Rh Rh Rh V Rh Rh Rh V Rh Rh Rh V Rh Rh Rh V Rh Rh Rh V Rh Rh Rh V Rh Rh Rh V Rh Rh Rh V Rh Rh Rh V Rh Rh Rh V Rh Rh Rh V Rh Rh Rh V Rh Rh Rh V Rh Rh Rh V Rh Rh Rh V Rh Rh Rh V Rh", "substrate_atoms": 96, "positions_from_the_learned_potential_A": [[-3.64, 8.09, 7.11], [0.75, 5.12, 7.11], [0.08, 2.99, 7.83], [-2.95, 5.97, 7.84], [3.63, 3.77, 8.21], [-0.77, 6.75, 8.21], [-3.63, 6.05, 9.96], [0.76, 3.07, 9.96], [0.0, 0.93, 10.52], [2.87, 3.91, 10.52], [-2.12, 7.7, 11.13], [-0.76, 10.68, 11.13], [2.12, 3.93, 12.77], [0.75, 0.95, 12.77], [-0.0, 4.74, 13.38], [-2.87, 7.72, 13.38], [3.62, 5.56, 13.99], [-0.75, 8.54, 13.99], [-3.62, 7.75, 15.63], [0.75, 4.77, 15.63], [0.0, 2.6, 16.24], [2.87, 5.58, 16.24], [-2.12, 9.38, 16.85], [-0.75, 6.4, 16.85], [2.12, 5.61, 18.49], [0.75, 2.63, 18.49], [-0.0, 0.46, 19.1], [2.87, 3.44, 19.1], [-2.12, 7.24, 19.71], [-0.75, 10.22, 19.71], [2.12, 3.47, 21.35], [-4.99, 6.45, 21.35], [-0.0, 4.28, 21.96], [-2.87, 7.26, 21.96], [3.62, 5.1, 22.57], [-0.75, 8.08, 22.57], [-3.62, 7.27, 24.21], [0.75, 4.29, 24.18], [0.01, 2.14, 24.82], [2.87, 5.11, 24.82], [-2.12, 8.91, 25.46], [4.99, 5.94, 25.43], [2.08, 5.11, 27.0], [0.81, 2.16, 27.05], [0.09, 0.1, 27.71], [2.82, 3.06, 27.82], [-2.01, 6.89, 28.36], [-0.79, 9.91, 28.25], [2.11, 8.09, 7.11], [0.75, 11.07, 7.11], [0.08, 8.95, 7.83], [2.79, 5.97, 7.84], [-2.11, 3.77, 8.21], [4.98, 6.75, 8.21], [2.11, 6.05, 9.96], [0.76, 9.03, 9.96], [0.0, 6.89, 10.52], [-2.88, 3.91, 10.52], [3.63, 7.7, 11.13], [-0.76, 4.72, 11.13], [-3.62, 3.93, 12.77], [0.75, 6.91, 12.77], [0.0, 10.7, 13.38], [2.87, 7.72, 13.38], [-2.12, 5.56, 13.99], [-0.75, 2.58, 13.99], [2.12, 7.75, 15.63], [0.75, 10.73, 15.63], [0.0, 8.56, 16.24], [-2.87, 5.58, 16.24], [-2.12, 3.42, 16.85], [4.99, 6.4, 16.85], [-3.62, 5.61, 18.49], [0.75, 8.59, 18.49], [-0.0, 6.42, 19.1], [-2.87, 3.44, 19.1], [3.62, 7.24, 19.71], [-0.75, 4.26, 19.71], [2.12, 9.43, 21.35], [0.75, 6.45, 21.35], [-0.0, 10.24, 21.96], [2.87, 7.26, 21.96], [-2.12, 5.1, 22.57], [-0.75, 2.12, 22.57], [2.13, 7.28, 24.21], [0.75, 10.26, 24.2], [0.01, 8.11, 24.81], [-2.88, 5.11, 24.83], [-2.13, 2.95, 25.46], [-0.74, 5.94, 25.39], [-3.68, 5.11, 27.02], [0.77, 8.12, 27.04], [0.06, 5.99, 27.56], [2.77, 9.04, 27.82], [3.68, 6.9, 28.36], [-0.76, 3.93, 28.16], [0.19, 8.04, 43.26], [-2.1, 6.85, 43.29], [-1.53, 8.63, 41.54], [-0.38, 6.25, 41.46], [0.19, 8.04, 39.54], [-2.11, 6.84, 39.55], [-1.53, 8.63, 37.67], [-0.38, 6.25, 37.67], [0.19, 8.04, 35.75], [-2.11, 6.85, 35.75], [-1.54, 8.63, 33.91], [-0.39, 6.25, 33.84], [0.2, 8.04, 31.97], [-2.13, 6.85, 31.92], [-1.58, 8.64, 30.22], [-0.32, 6.3, 30.07], [3.64, 6.85, 43.26], [1.34, 5.65, 43.29], [1.92, 7.44, 41.54], [3.06, 5.06, 41.46], [3.64, 6.84, 39.54], [1.34, 5.65, 39.55], [1.91, 7.44, 37.67], [3.06, 5.06, 37.67], [3.64, 6.85, 35.75], [1.34, 5.65, 35.75], [1.92, 7.45, 33.91], [3.07, 5.05, 33.84], [3.62, 6.83, 31.93], [1.35, 5.63, 31.94], [1.86, 7.47, 30.13], [3.03, 4.98, 29.95], [-0.95, 4.46, 43.26], [2.49, 9.23, 43.29], [-2.68, 5.06, 41.54], [-1.53, 2.67, 41.46], [-0.96, 4.46, 39.54], [2.49, 9.23, 39.55], [-2.68, 5.06, 37.67], [-1.53, 2.67, 37.67], [-0.96, 4.46, 35.75], [2.49, 9.23, 35.75], [-2.68, 5.05, 33.91], [-1.52, 2.67, 33.85], [-0.97, 4.48, 31.93], [2.49, 9.22, 31.98], [-2.7, 5.03, 30.11], [-1.56, 2.69, 30.08], [2.49, 3.27, 43.26], [0.19, 2.08, 43.29], [0.77, 3.87, 41.54], [-3.83, 7.44, 41.46], [2.49, 3.27, 39.54], [0.19, 2.08, 39.55], [0.77, 3.87, 37.67], [-3.83, 7.44, 37.67], [2.49, 3.27, 35.75], [0.19, 2.08, 35.75], [0.77, 3.87, 33.91], [-3.84, 7.44, 33.84], [2.48, 3.27, 31.93], [0.19, 2.08, 31.91], [0.81, 3.9, 30.12], [-3.95, 7.45, 29.9], [-4.4, 5.65, 43.26], [-0.96, 10.42, 43.29], [5.36, 6.25, 41.54], [0.76, 9.83, 41.46], [-4.4, 5.65, 39.54], [-0.96, 10.42, 39.55], [5.36, 6.25, 37.67], [0.77, 9.82, 37.67], [-4.4, 5.65, 35.75], [-0.96, 10.42, 35.75], [5.36, 6.25, 33.91], [0.75, 9.85, 33.85], [-4.39, 5.65, 31.9], [-0.95, 10.42, 31.9], [5.39, 6.24, 30.18], [0.92, 9.77, 29.99]], "relaxed_positions_A": [[-3.64, 8.09, 7.11], [0.75, 5.12, 7.11], [0.08, 2.99, 7.83], [-2.95, 5.97, 7.84], [3.63, 3.77, 8.21], [-0.77, 6.75, 8.21], [-3.63, 6.05, 9.96], [0.76, 3.07, 9.96], [0.0, 0.93, 10.52], [2.87, 3.91, 10.52], [-2.12, 7.7, 11.13], [-0.76, 10.68, 11.13], [2.12, 3.93, 12.77], [0.75, 0.95, 12.77], [0.0, 4.74, 13.38], [-2.87, 7.72, 13.38], [3.62, 5.56, 13.99], [-0.75, 8.54, 13.99], [-3.62, 7.75, 15.63], [0.75, 4.77, 15.63], [0.0, 2.6, 16.24], [2.87, 5.58, 16.24], [-2.12, 9.38, 16.85], [-0.75, 6.4, 16.85], [2.12, 5.61, 18.49], [0.75, 2.63, 18.49], [0.0, 0.46, 19.1], [2.87, 3.44, 19.1], [-2.12, 7.24, 19.71], [-0.75, 10.22, 19.71], [2.12, 3.47, 21.35], [-4.99, 6.45, 21.35], [0.0, 4.28, 21.96], [-2.87, 7.26, 21.96], [3.62, 5.1, 22.57], [-0.75, 8.08, 22.57], [-3.62, 7.28, 24.21], [0.75, 4.3, 24.18], [0.01, 2.14, 24.81], [2.87, 5.11, 24.81], [-2.11, 8.91, 25.45], [5.0, 5.94, 25.44], [2.08, 5.14, 26.99], [0.8, 2.19, 27.06], [0.09, 0.14, 27.75], [2.84, 3.08, 27.81], [-2.01, 6.89, 28.36], [-0.8, 9.93, 28.3], [2.11, 8.09, 7.11], [0.75, 11.07, 7.11], [0.08, 8.95, 7.83], [2.79, 5.97, 7.84], [-2.11, 3.77, 8.21], [4.98, 6.75, 8.21], [2.11, 6.05, 9.96], [0.76, 9.03, 9.96], [0.0, 6.89, 10.52], [-2.88, 3.91, 10.52], [3.63, 7.7, 11.13], [-0.76, 4.72, 11.13], [-3.62, 3.93, 12.77], [0.75, 6.91, 12.77], [0.0, 10.7, 13.38], [2.87, 7.72, 13.38], [-2.12, 5.56, 13.99], [-0.75, 2.58, 13.99], [2.12, 7.75, 15.63], [0.75, 10.73, 15.63], [0.0, 8.56, 16.24], [-2.87, 5.58, 16.24], [-2.12, 3.42, 16.85], [4.99, 6.4, 16.85], [-3.62, 5.61, 18.49], [0.75, 8.59, 18.49], [0.0, 6.42, 19.1], [-2.87, 3.44, 19.1], [3.62, 7.24, 19.71], [-0.75, 4.26, 19.71], [2.12, 9.43, 21.35], [0.75, 6.45, 21.35], [0.0, 10.24, 21.96], [2.87, 7.26, 21.96], [-2.12, 5.1, 22.57], [-0.75, 2.12, 22.57], [2.13, 7.28, 24.2], [0.75, 10.27, 24.2], [0.02, 8.11, 24.79], [-2.88, 5.11, 24.83], [-2.12, 2.95, 25.46], [-0.74, 5.95, 25.39], [-3.67, 5.14, 27.05], [0.75, 8.15, 27.02], [0.06, 6.0, 27.54], [2.77, 9.04, 27.8], [3.64, 6.89, 28.36], [-0.73, 3.94, 28.22], [0.18, 8.02, 43.33], [-2.12, 6.83, 43.36], [-1.54, 8.62, 41.6], [-0.4, 6.23, 41.53], [0.18, 8.02, 39.61], [-2.12, 6.83, 39.62], [-1.54, 8.62, 37.74], [-0.39, 6.23, 37.74], [0.18, 8.02, 35.82], [-2.12, 6.83, 35.82], [-1.55, 8.62, 33.98], [-0.4, 6.23, 33.9], [0.19, 8.02, 32.01], [-2.14, 6.82, 31.98], [-1.58, 8.61, 30.28], [-0.37, 6.27, 30.1], [3.63, 6.83, 43.33], [1.33, 5.64, 43.36], [1.9, 7.42, 41.6], [3.05, 5.04, 41.53], [3.63, 6.83, 39.61], [1.33, 5.64, 39.62], [1.9, 7.42, 37.74], [3.05, 5.04, 37.74], [3.63, 6.83, 35.82], [1.33, 5.64, 35.82], [1.91, 7.43, 33.98], [3.06, 5.03, 33.89], [3.62, 6.81, 31.98], [1.33, 5.62, 31.95], [1.84, 7.42, 30.15], [3.05, 4.98, 30.02], [-0.97, 4.44, 43.33], [2.48, 9.21, 43.36], [-2.69, 5.04, 41.6], [-1.54, 2.66, 41.53], [-0.97, 4.44, 39.61], [2.48, 9.21, 39.62], [-2.69, 5.04, 37.74], [-1.54, 2.66, 37.74], [-0.97, 4.44, 35.82], [2.48, 9.21, 35.82], [-2.69, 5.03, 33.98], [-1.52, 2.65, 33.9], [-0.98, 4.45, 31.96], [2.48, 9.22, 32.04], [-2.73, 5.04, 30.21], [-1.59, 2.66, 30.12], [2.48, 3.25, 43.33], [0.18, 2.06, 43.36], [0.76, 3.85, 41.6], [-3.84, 7.43, 41.53], [2.48, 3.25, 39.61], [0.18, 2.06, 39.62], [0.75, 3.85, 37.74], [-3.84, 7.42, 37.74], [2.48, 3.25, 35.82], [0.18, 2.06, 35.82], [0.75, 3.85, 33.99], [-3.85, 7.42, 33.9], [2.48, 3.25, 31.97], [0.19, 2.06, 31.94], [0.79, 3.88, 30.19], [-3.96, 7.43, 29.9], [-4.41, 5.64, 43.33], [-0.97, 10.41, 43.36], [5.35, 6.23, 41.6], [0.75, 9.81, 41.53], [-4.42, 5.64, 39.61], [-0.97, 10.4, 39.62], [5.35, 6.23, 37.74], [0.75, 9.81, 37.74], [-4.42, 5.64, 35.82], [-0.97, 10.4, 35.82], [5.35, 6.24, 33.98], [0.74, 9.82, 33.9], [-4.41, 5.64, 31.93], [-0.95, 10.4, 31.94], [5.38, 6.22, 30.2], [0.92, 9.71, 30.01]], "largest_force_eV_per_A": 0.062}, "notes_on_the_results": {"warnings": ["The comparison with measurements had no search of the whole zone, and took every spin–orbit shift from r²SCAN, so it doesn't test how the edges of FeSe₂ are found here."]}, "run_times": ["structure search with the learned potential PET-MAD and D3 (176 atoms): 442 s on 16 vCPUs (AMD EPYC).", "r²SCAN+rVV10 potentials and edges of a bulk crystal in our DFT code (6 atoms): 6 s on 16 vCPUs (AMD EPYC).", "HSE06 band edges of a bulk crystal in our DFT code (6 atoms): 12 s on 16 vCPUs (AMD EPYC).", "r²SCAN+rVV10 relaxation of a slab in our DFT code, 5 runs (80 to 176 atoms): 41 to 725 s each on 16 vCPUs (AMD EPYC).", "r²SCAN+rVV10 single point of a slab in our DFT code, 2 runs (176 atoms): 405 to 522 s each on 60 vCPUs (Intel Xeon).", "r²SCAN+rVV10 single point of a slab in our DFT code, 3 runs (80 to 96 atoms): 40 to 233 s each on 16 vCPUs (AMD EPYC, Intel Xeon).", "HSE06 band edges of FeSe₂, at listed points and over the zone, in our DFT code (6 atoms): 11 s on 16 vCPUs (AMD EPYC)."]}